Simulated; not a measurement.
{"title": "Mg dissolved in ordered Ta₄N₃", "series": ["Guests in ordered Ta₄N₃, between the sites", "Guests in ordered Ta₄N₃, on the Ta site", "Mg in conducting nitrides, between the sites", "Mg in conducting nitrides, on a metal's site"], "method": "Plane-wave PAW DFT in our DFT code, in a neutral periodic cell of the ideal crystal, of fixed size, at 0 K, with no zero-point energy or spin–orbit coupling. The learned potential PET-MAD-S 1.6 proposed starting structures, and gives none of the values. r²SCAN relaxed them with quicker settings: a 2×2×2 k-mesh, a smearing of 0.2 eV, coarser grids, larger cores for a host's late metals, and plane waves that fade out around 390 eV. r²SCAN's energies are single points at those structures, on a 6×6×6 mesh (interpolated from a coarser one) with that cutoff at 510 eV and a search for lower electronic and magnetic states, and are extrapolated from a smearing of 0.1 eV to none. PBEsol, RPBE and optB86b-vdW gave single points on the coarse mesh, with spin only where r²SCAN has moments and with those structures stretched to each one's own lattice, and take r²SCAN's correction for the mesh. Tantalum has 13 valence electrons.", "definitions": "A solution energy is that of putting one guest atom in the crystal, and is positive where that costs energy. The guest comes from hexagonal close-packed Mg. A removed host atom joins its own pure element (body-centred cubic Ta; N₂ gas), so energies for different sites aren't for one equilibrium. A relaxation volume is by how much the defect would swell the crystal at a fixed shape (which the bulk modulus also assumes), from the cell's pressure. The strain energy is roughly what that swelling would take off the solution energy, and hasn't been taken off.", "known_errors": "These solution energies haven't been checked against measurements. In tests, a final mesh 1.6 times as dense moved 9 solution energies by 0.03 eV on average (0.9% of their size, and 0.06 eV at most). Cells of twice the size moved 15 solution energies by 0.05 eV on average (1.4% of their size, and 0.19 eV at most). VASP in our DFT code's place moved 9 solution energies by 0.01 eV on average (0.3% of their size, and 0.03 eV at most).", "host": {"name": "ordered Ta₄N₃", "structure": "Nb₄N₃ type, which is rock salt with ordered vacancies on a quarter of the nitrogen sites", "space_group": "I4/mmm (139)", "r²SCAN lattice constants, Å": [4.381, 4.381, 8.578], "r²SCAN bulk modulus, GPa": 324, "supercell": "112 sites, at least 12.26 Å from their images", "formation energy, eV per atom": {"r²SCAN": -1.06, "PBEsol": -1.1, "RPBE": -0.75, "optB86b-vdW": -1.09}, "r²SCAN mean Bader charges, e": {"Ta": 1.41, "N": -1.89}}, "sites": {"on the Ta site": {"solution energy, eV": {"against pure Ta": {"r²SCAN": -0.27, "PBEsol": 0.15, "RPBE": -0.17, "optB86b-vdW": -0.05}}, "agreement": "r²SCAN, PBEsol, RPBE and optB86b-vdW put it from -0.27 to 0.15 eV, a spread of 156% of r²SCAN's value, and differ on its sign.", "in r²SCAN": {"guest's nearest atoms' distances, Å": {"N": [2.15, 2.15, 2.15, 2.15, 2.25]}, "guest's Bader charge, e": 1.71, "guest's Bader volume, Å³": 4.6, "guest's moment, μB": 0.0, "relaxation volume, Å³": -0.8, "those distances in the perfect crystal, Å": {"N": [2.2, 2.2, 2.2, 2.2, 2.3]}, "guest's distance from the site, Å": 0.09, "largest move of a host atom, Å": 0.05, "strain energy of the fixed cell, eV": 0.0, "atoms around the guest (x y z from it, Å)": "N 0.00 2.15 0.06; N 2.15 0.00 0.06; N -2.15 0.00 0.06; N 0.00 -2.15 0.06; N 0.00 0.00 2.25; Ta 0.00 2.24 -2.09; Ta 2.24 0.00 -2.09; Ta -2.24 0.00 -2.09; Ta 0.00 -2.24 -2.09; Ta -2.18 2.18 0.21; Ta 2.18 2.18 0.21; Ta -2.18 -2.18 0.21; Ta 2.18 -2.18 0.21; Ta 0.00 2.19 2.20; Ta 0.00 -2.19 2.20; Ta 2.19 0.00 2.20; Ta -2.19 0.00 2.20", "each Wyckoff site's energy over the lowest, with the quicker settings, eV": [["4c", 1.33], ["4e", 0.0]]}}, "added, as an interstitial": {"solution energy, eV": {"r²SCAN": 7.95, "PBEsol": 7.83, "RPBE": 7.69, "optB86b-vdW": 7.63}, "agreement": "r²SCAN, PBEsol, RPBE and optB86b-vdW put it from 7.63 to 7.95 eV, a spread of 4% of r²SCAN's value.", "in r²SCAN": {"form": "The guest lies off the sites, 1.59 Å from the nearest. Empty or shared site: Ta (1.6 Å from the guest). An atom of Ta (2.3 Å from the guest) lies off the sites, 2.07 Å from an atom of N.", "guest's nearest atoms' distances, Å": {"N": [2.23, 2.23, 2.47], "Ta": [2.31, 2.34, 2.34, 2.65, 2.72, 2.72]}, "guest's Bader charge, e": 1.5, "guest's Bader volume, Å³": 4.3, "guest's moment, μB": 0.0, "relaxation volume, Å³": 15.4, "atoms around the guest (x y z from it, Å)": "N -1.60 0.45 -1.49; N 0.45 -1.60 -1.49; Ta 0.78 0.78 -2.03; Ta -2.16 0.56 0.71; Ta 0.56 -2.16 0.71; N -1.70 -1.70 0.54; Ta 0.42 0.42 2.59; Ta 0.43 2.63 0.55; Ta 2.63 0.43 0.55; Ta -1.71 -1.71 -1.78; N 0.46 2.78 -1.61; N 2.78 0.46 -1.61; N -1.78 2.66 0.53; N 2.66 -1.78 0.53; N -1.81 0.47 2.75; N 0.47 -1.81 2.75", "strain energy of the fixed cell, eV": 0.18}}}, "notes_on_the_results": {"doubts": ["In r²SCAN this ideal crystal would gain by forming vacancies at any chemical potentials, so a real one probably differs from it, and nothing is given for an equilibrium."]}, "run_times": ["r²SCAN relaxation of the perfect supercell, in our DFT code (112 atoms): 73 s on 16 vCPUs (AMD EPYC).", "r²SCAN single points at the full cutoff, on the fine mesh with a search for lower electronic states, and on the coarse mesh, in our DFT code (112 atoms): 1,028 s on 16 vCPUs (AMD EPYC).", "single points in PBEsol, RPBE, optB86b-vdW, in our DFT code (112 atoms): 108 s on 8 vCPUs (AMD EPYC).", "relaxations of a reference crystal or molecule in each functional, in our DFT code, 8 runs (1 to 7 atoms): 5 to 128 s each on 8 vCPUs (AMD EPYC).", "a search for single sites' forms with the learned potential PET-MAD-S 1.6, which only proposes structures (112 atoms): 176 s on 4 vCPUs (AMD EPYC).", "r²SCAN relaxations of one site, in our DFT code (112 atoms): 197 s on 8 vCPUs (AMD EPYC 9755).", "r²SCAN single points at the full cutoff, on the fine mesh with a search for lower electronic states, and on the coarse mesh, in our DFT code, 7 runs (112 to 113 atoms): 46 to 64 s each on one H100.", "single points in PBEsol, RPBE, optB86b-vdW, in our DFT code, 2 runs (112 to 113 atoms): 11 to 43 s each on one H100.", "a search for forms and paths with the learned potential PET-MAD-S 1.6, which only proposes structures, 2 runs (113 atoms): 2,500 to 2,519 s each on 8 vCPUs (AMD EPYC).", "a stretch of the search for the lowest path, which is many r²SCAN relaxations and elastic bands, in our DFT code, 2 runs (113 atoms): 660 to 736 s each on one H100."]}